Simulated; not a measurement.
{"subject": "A substitution in water: the Si–O bond of Si(OH)₃–OH, attacked in water by water, helped by F⁻, with 3 further water molecules", "context": "The molecule can be a dissolved product of etching. The etchant is met in ammonium fluoride. Clusters and etchants are crossed systematically, so this needn't be a workable etch, and one step's rate isn't a film's etch rate.", "cluster_smiles": "O[Si:1](O)(O)[OH:2]", "etchant_smiles": "[OH2:3].[F-]", "numbered_atoms": "1 is the centre, 2 leaves it, and 3 or an atom like it attacks. Protons on N, O, S and halogens are free to move, so the names are of the starting forms.", "total_charge": -1, "method": {"search": "A learned potential (OrbMol-v2), with a correction for the solvent that we fitted to DFT, searched at random for the complexes, intermediates and saddles, with protons passing directly or by way of the other molecules. It kept only paths on which the named etchant breaks the named bond, though a water may bind the centre too, and which leave the cluster's other bonds whole. So an attack by another of the molecules, on another bond or on a capping group may be faster. Most of that search ran on a quicker network that we taught to copy the potential, which then refined the lowest. All structures are closed shells, so no path by way of radicals, or of the solid's own electrons and holes, was searched.", "structures_and_vibrations": "B3LYP-D4 in PySCF, in a C-PCM continuum of water with SMD's radii (but at least 2 Å for metals), then converged the lowest candidates, followed each saddle downhill to both its ends by relaxations in short steps, and gave the vibrations, by differences of its forces. Its basis is def2-SVP on H to F, and def2-TZVP on heavier atoms without the main groups' f functions, with diffuse functions on N, chalcogens and halogens. Every structure, vibration and energy here is from DFT or beyond. ", "energies": "Final energies are single points by PySCF, in the def2-TZVPD basis with density fitting, in SMD's continuum of water at 25 °C, with SMD18's radii for Br and I and at least 2 Å for each metal. Elements past Kr have def2's scalar-relativistic core potentials, and there is no other relativity, no spin–orbit coupling and no counterpoise correction. The second continuum is C-PCM, with 1.2 times the van der Waals radii (1.32 Å for H, and at least 2.4 Å for metals) and no surface tensions. The values in a vacuum are on the same structures. There most ions with two or more negative charges don't bind their last electrons, which only the basis holds in. CCSD(T) is a composite estimate of its basis limit in a vacuum, with ωB97M-V's solvation energy added: Hartree–Fock in quadruple zeta, MP2's correlation extrapolated from triple and quadruple zeta (both by PySCF), and Psi4's DLPNO-CCSD(T) less its local MP2 in triple zeta, with its normal cut-offs, but for a tight one on pairs and looser ones on triples. The bases are jun-cc-pV(n+d)Z for H, B to F and Al to Cl, cc-pwCVnZ for the d block, and aug-cc-pwCVnZ less its highest diffuse shell for the heavier p block, with core potentials from Cu on. The d block's outer cores and the heavier p block's d shells are correlated, and other cores are frozen. On 14 small reactions of ours, the local approximation was 0.014 eV (0.6% of their mean size) from canonical CCSD(T) on average, and at most 0.04 eV (3%), and bound every complex a little too weakly.", "charges_and_bond_orders": "Charges, Wiberg's bond orders (both in intrinsic atomic orbitals) and frontier levels are ωB97M-V's in SMD. Atoms are numbered by their lines in that point's own structure, and angles are in degrees.", "free_energies": "A free energy adds to each method's energy the zero-point and thermal terms of a rigid rotor and harmonic oscillator, with Grimme's free-rotor entropy for soft modes, at 1 mol/L. Each state is the lowest arrangement that was found for it, with no symmetry number or entropy of conformers, so values are for one bond. Changes of conformer and of hydrogen bonds, the moves of protons away from an intermediate's centre or within the reactants' and products' complexes, and a metal's uptake of water are all taken to be fast.", "barriers_and_rates": "The barrier is the largest rise in free energy along the path, from the separate reactants, their complex, or any intermediate that is reached before that rise's top. B3LYP-D4, with estimated thermal terms, judges which minima off the path are so reached. But where such a minimum seemed deep enough to raise the barrier, and its way in lay within about 30 kJ/mol of that top, ωB97M-V at 25 °C settles it for all methods. Every method's barrier is along the path that is lowest by ωB97M-V, which needn't be its own lowest. Rates are Eyring's, with no tunnelling or recrossing. The continuum is that of pure water at 25 °C at every temperature, which is a rough stand-in for a hot or concentrated bath, and its own entropy is counted in the energy. Bringing molecules together costs a gas's entropy here, so a barrier from the separate reactants probably grows too fast with temperature, by roughly 15 kJ/mol in 100 K, and these rates give no reliable activation energy."}, "known_errors": "These calculations missed their check against measurements, in every method. On 31 measured rates of molecules in water, ωB97M-V's barriers are 13 kJ/mol (17%) off on average, which is over a hundredfold in rate. It orders 49 of 53 clearly different pairs of molecules' rates rightly, but its differences are about as far off as the measured ones are large. Against 19 etch rates of Si, Ge and their compounds, each taken as one site's barrier, it's 27 kJ/mol (30%) off, and orders only 16 of 21 clear pairs rightly, so it doesn't predict selectivities. Its 22 activation energies are 30 kJ/mol (51%) too low on average. No molecule tested an oxidation, fluoride's attack on Si, or any bond of Si or Ge but Si–O, and nothing tested HfO₂, ZrO₂, a low-k film or any III–V compound but AlN. For Si–O bonds, ωB97M-V's barriers are 13 kJ/mol (19%) too high on average for four methylsiloxanes with H₃O⁺ and OH⁻, but 30 (30%) too low against six etch rates of silica. Water's own path also runs in such a bath, so a barrier above water's doesn't mean that this etchant slows the step. In our own tests, three new searches in place of the one, with an earlier and less thorough way of following them up, moved 102 barriers by 4 kJ/mol (6%) on average, 13 of them by over 10, and by at most 26. Converging and vibrating the structures again in a triple-zeta basis on every atom moved 21 smaller cases' barriers by 1.2 kJ/mol (1.4%) on average, and by at most 4. The forces leave out the grid's response. Adding it, on a finer grid, moved 34 structures' free energies by 0.3 kJ/mol on average (0.4% of a typical barrier), and by at most 3.", "separate_reactants": {"about": "The zero of every level is the cluster alone at 1 mol/L, and the etchant together with its waters at 1 mol/L, each in the continuum. The etchant's waters are arranged as in a further search, for forms with fewer hydrogen bonds, whose softer vibrations lower the free energy. ", "cluster": {"centre": "Si2", "centre's_charge": 1.97, "centre's_neighbours": [{"atoms": "Si2–O5", "group": "OH, which leaves", "length_ang": 1.635, "bond_order": 0.75, "charge": -0.92, "hydrogen_bonds_accepted": 0}, {"atoms": "Si2–O1", "group": "OH", "length_ang": 1.635, "bond_order": 0.75, "charge": -0.92, "hydrogen_bonds_accepted": 0, "angle_from_the_leaving_atom": 114}, {"atoms": "Si2–O3", "group": "OH", "length_ang": 1.635, "bond_order": 0.75, "charge": -0.92, "hydrogen_bonds_accepted": 0, "angle_from_the_leaving_atom": 101}, {"atoms": "Si2–O4", "group": "OH", "length_ang": 1.635, "bond_order": 0.75, "charge": -0.92, "hydrogen_bonds_accepted": 0, "angle_from_the_leaving_atom": 114}], "highest_filled_eV": -11.397, "lowest_empty_eV": 0.559}, "etchant_with_its_waters": {"molecules": "F⁻ + 4 H₂O", "highest_filled_eV": -11.175, "imaginary_modes_counted_as_real_per_cm": ["52i", "10i"]}}, "mechanism": "associative: the centre takes a new group, and the bond breaks afterwards", "lowest_path_found": [{"point": "the reactants' complex", "molecules": "SiH₄O₄ + F⁻ + 4 H₂O", "free_energy_at_25_C_kJ_per_mol": {"ωB97M-V": 24.1, "PBE0-D3(BJ)": 14.9, "r²SCAN-D4": 12.1, "LC-ωPBE-D3(BJ)": 28.2, "CCSD(T)": 28.4, "ωB97M-V in C-PCM": 12.7}, "energy_without_thermal_terms_by_ωB97M-V_kJ_per_mol": -61.0, "centre": "Si2", "centre's_charge": 1.93, "centre's_neighbours": [{"atoms": "Si2–O5", "group": "OH, which leaves", "length_ang": 1.637, "bond_order": 0.76, "charge": -0.96, "hydrogen_bonds_accepted": 0}, {"atoms": "Si2–O1", "group": "OH", "length_ang": 1.627, "bond_order": 0.77, "charge": -0.97, "hydrogen_bonds_accepted": 0, "angle_from_the_leaving_atom": 113}, {"atoms": "Si2–O3", "group": "OH", "length_ang": 1.643, "bond_order": 0.73, "charge": -0.93, "hydrogen_bonds_accepted": 0, "angle_from_the_leaving_atom": 109}, {"atoms": "Si2–O4", "group": "OH", "length_ang": 1.64, "bond_order": 0.75, "charge": -0.95, "hydrogen_bonds_accepted": 0, "angle_from_the_leaving_atom": 111}]}, {"point": "saddle 1", "what": "Between the two ends of its descents, Si2–O8 forms, H17 moves from O8 to O9 and H19 moves from O9 to F7.", "unstable_mode_per_cm": "562i", "that_mode_mostly_changes": ["O8–H17", "O9–H17"], "free_energy_at_25_C_kJ_per_mol": {"ωB97M-V": 99.8, "PBE0-D3(BJ)": 94.0, "r²SCAN-D4": 83.9, "LC-ωPBE-D3(BJ)": 100.9, "CCSD(T)": 109.4, "ωB97M-V in C-PCM": 93.6}, "energy_without_thermal_terms_by_ωB97M-V_kJ_per_mol": 17.0, "centre": "Si2", "centre's_charge": 1.87, "centre's_neighbours": [{"atoms": "Si2–O5", "group": "OH, which leaves", "length_ang": 1.69, "bond_order": 0.68, "charge": -0.93, "hydrogen_bonds_accepted": 0}, {"atoms": "Si2–O1", "group": "OH", "length_ang": 1.683, "bond_order": 0.67, "charge": -0.92, "hydrogen_bonds_accepted": 1, "angle_from_the_leaving_atom": 116}, {"atoms": "Si2–O3", "group": "OH", "length_ang": 1.684, "bond_order": 0.69, "charge": -0.93, "hydrogen_bonds_accepted": 0, "angle_from_the_leaving_atom": 121}, {"atoms": "Si2–O4", "group": "OH", "length_ang": 1.739, "bond_order": 0.59, "charge": -0.97, "hydrogen_bonds_accepted": 0, "angle_from_the_leaving_atom": 92}, {"atoms": "Si2–O8", "group": "OH", "length_ang": 1.875, "bond_order": 0.44, "charge": -0.81, "hydrogen_bonds_accepted": 1, "angle_from_the_leaving_atom": 90}], "other_changing_bonds": [{"atoms": "F7–H19", "length_ang": 1.355, "bond_order": 0.24}, {"atoms": "O8–H17", "length_ang": 1.266, "bond_order": 0.38}, {"atoms": "O9–H17", "length_ang": 1.16, "bond_order": 0.47}, {"atoms": "O9–H19", "length_ang": 1.062, "bond_order": 0.59}]}, {"point": "intermediate 1", "what": "an adduct", "molecules": "SiH₅O₅⁻ + HF + 3 H₂O", "free_energy_at_25_C_kJ_per_mol": {"ωB97M-V": 76.7, "PBE0-D3(BJ)": 74.9, "r²SCAN-D4": 66.9, "LC-ωPBE-D3(BJ)": 81.6, "CCSD(T)": 82.2, "ωB97M-V in C-PCM": 68.0}, "energy_without_thermal_terms_by_ωB97M-V_kJ_per_mol": -14.4, "centre": "Si2", "centre's_charge": 1.87, "centre's_neighbours": [{"atoms": "Si2–O5", "group": "OH, which leaves", "length_ang": 1.69, "bond_order": 0.66, "charge": -0.89, "hydrogen_bonds_accepted": 1}, {"atoms": "Si2–O1", "group": "OH", "length_ang": 1.839, "bond_order": 0.46, "charge": -0.8, "hydrogen_bonds_accepted": 1, "angle_from_the_leaving_atom": 88}, {"atoms": "Si2–O3", "group": "OH", "length_ang": 1.69, "bond_order": 0.67, "charge": -0.9, "hydrogen_bonds_accepted": 1, "angle_from_the_leaving_atom": 120}, {"atoms": "Si2–O4", "group": "OH", "length_ang": 1.753, "bond_order": 0.58, "charge": -0.92, "hydrogen_bonds_accepted": 1, "angle_from_the_leaving_atom": 90}, {"atoms": "Si2–O6", "group": "OH", "length_ang": 1.681, "bond_order": 0.7, "charge": -0.92, "hydrogen_bonds_accepted": 0, "angle_from_the_leaving_atom": 119}]}, {"point": "saddle 2", "what": "Between the two ends of its descents, H19 moves from O9 to O5 and H20 moves from F7 to O9.", "unstable_mode_per_cm": "560i", "that_mode_mostly_changes": ["O5–H19", "O9–H19", "F7–H20", "O9–H20"], "free_energy_at_25_C_kJ_per_mol": {"ωB97M-V": 92.0, "PBE0-D3(BJ)": 85.1, "r²SCAN-D4": 75.5, "LC-ωPBE-D3(BJ)": 92.9, "CCSD(T)": 100.7, "ωB97M-V in C-PCM": 83.8}, "energy_without_thermal_terms_by_ωB97M-V_kJ_per_mol": 11.0, "centre": "Si2", "centre's_charge": 1.87, "centre's_neighbours": [{"atoms": "Si2–O5", "group": "OH, which leaves", "length_ang": 1.81, "bond_order": 0.49, "charge": -0.84, "hydrogen_bonds_accepted": 1}, {"atoms": "Si2–O1", "group": "OH", "length_ang": 1.69, "bond_order": 0.68, "charge": -0.93, "hydrogen_bonds_accepted": 0, "angle_from_the_leaving_atom": 89}, {"atoms": "Si2–O3", "group": "OH", "length_ang": 1.7, "bond_order": 0.65, "charge": -0.89, "hydrogen_bonds_accepted": 1, "angle_from_the_leaving_atom": 89}, {"atoms": "Si2–O4", "group": "OH", "length_ang": 1.692, "bond_order": 0.68, "charge": -0.94, "hydrogen_bonds_accepted": 0, "angle_from_the_leaving_atom": 88}, {"atoms": "Si2–O8", "group": "OH", "length_ang": 1.756, "bond_order": 0.58, "charge": -0.97, "hydrogen_bonds_accepted": 0, "angle_from_the_leaving_atom": 178}], "other_changing_bonds": [{"atoms": "O5–H19", "length_ang": 1.304, "bond_order": 0.34}, {"atoms": "F7–H20", "length_ang": 1.216, "bond_order": 0.34}, {"atoms": "O9–H19", "length_ang": 1.13, "bond_order": 0.51}, {"atoms": "O9–H20", "length_ang": 1.142, "bond_order": 0.49}]}, {"point": "intermediate 2", "what": "an adduct", "molecules": "SiH₆O₅ + F⁻ + 3 H₂O", "free_energy_at_25_C_kJ_per_mol": {"ωB97M-V": 75.0, "PBE0-D3(BJ)": 74.6, "r²SCAN-D4": 66.9, "LC-ωPBE-D3(BJ)": 80.7, "CCSD(T)": 81.4, "ωB97M-V in C-PCM": 68.0}, "energy_without_thermal_terms_by_ωB97M-V_kJ_per_mol": -15.6, "centre": "Si2", "centre's_charge": 1.87, "centre's_neighbours": [{"atoms": "Si2–O5", "group": "OH₂, which leaves", "length_ang": 1.975, "bond_order": 0.35, "charge": -0.73, "hydrogen_bonds_accepted": 0}, {"atoms": "Si2–O1", "group": "OH", "length_ang": 1.68, "bond_order": 0.69, "charge": -0.93, "hydrogen_bonds_accepted": 0, "angle_from_the_leaving_atom": 82}, {"atoms": "Si2–O3", "group": "OH", "length_ang": 1.677, "bond_order": 0.69, "charge": -0.93, "hydrogen_bonds_accepted": 0, "angle_from_the_leaving_atom": 82}, {"atoms": "Si2–O4", "group": "OH", "length_ang": 1.656, "bond_order": 0.74, "charge": -0.96, "hydrogen_bonds_accepted": 0, "angle_from_the_leaving_atom": 91}, {"atoms": "Si2–O8", "group": "OH", "length_ang": 1.731, "bond_order": 0.61, "charge": -0.96, "hydrogen_bonds_accepted": 0, "angle_from_the_leaving_atom": 173}]}, {"point": "saddle 3", "what": "Between the two ends of its descents, Si2–O5 breaks.", "unstable_mode_per_cm": "124i", "that_mode_mostly_changes": ["Si2–O5"], "free_energy_at_25_C_kJ_per_mol": {"ωB97M-V": 78.5, "PBE0-D3(BJ)": 82.0, "r²SCAN-D4": 72.9, "LC-ωPBE-D3(BJ)": 87.8, "CCSD(T)": 85.1, "ωB97M-V in C-PCM": 71.3}, "energy_without_thermal_terms_by_ωB97M-V_kJ_per_mol": -13.6, "centre": "Si2", "centre's_charge": 1.89, "centre's_neighbours": [{"atoms": "Si2–O5", "group": "OH₂, which leaves", "length_ang": 2.217, "bond_order": 0.24, "charge": -0.74, "hydrogen_bonds_accepted": 0}, {"atoms": "Si2–O1", "group": "OH", "length_ang": 1.675, "bond_order": 0.68, "charge": -0.89, "hydrogen_bonds_accepted": 1, "angle_from_the_leaving_atom": 79}, {"atoms": "Si2–O3", "group": "OH", "length_ang": 1.661, "bond_order": 0.71, "charge": -0.92, "hydrogen_bonds_accepted": 0, "angle_from_the_leaving_atom": 78}, {"atoms": "Si2–O4", "group": "OH", "length_ang": 1.697, "bond_order": 0.65, "charge": -0.95, "hydrogen_bonds_accepted": 0, "angle_from_the_leaving_atom": 173}, {"atoms": "Si2–O10", "group": "OH", "length_ang": 1.635, "bond_order": 0.78, "charge": -0.94, "hydrogen_bonds_accepted": 0, "angle_from_the_leaving_atom": 87}]}, {"point": "the products' complex", "molecules": "SiH₄O₄ + F⁻ + 4 H₂O", "free_energy_at_25_C_kJ_per_mol": {"ωB97M-V": 24.8, "PBE0-D3(BJ)": 15.6, "r²SCAN-D4": 12.8, "LC-ωPBE-D3(BJ)": 28.9, "CCSD(T)": 29.3, "ωB97M-V in C-PCM": 13.7}, "energy_without_thermal_terms_by_ωB97M-V_kJ_per_mol": -61.0, "centre": "Si2", "centre's_charge": 1.93, "centre's_neighbours": [{"atoms": "Si2–O5", "group": "OH₂, which leaves", "length_ang": 3.682, "bond_order": 0, "charge": -0.81, "hydrogen_bonds_accepted": 1}, {"atoms": "Si2–O1", "group": "OH", "length_ang": 1.627, "bond_order": 0.77, "charge": -0.97, "hydrogen_bonds_accepted": 0}, {"atoms": "Si2–O3", "group": "OH", "length_ang": 1.637, "bond_order": 0.75, "charge": -0.96, "hydrogen_bonds_accepted": 0}, {"atoms": "Si2–O4", "group": "OH", "length_ang": 1.643, "bond_order": 0.73, "charge": -0.93, "hydrogen_bonds_accepted": 0}, {"atoms": "Si2–O8", "group": "OH", "length_ang": 1.64, "bond_order": 0.75, "charge": -0.95, "hydrogen_bonds_accepted": 0}]}], "barrier": {"at_25_C_kJ_per_mol": {"ωB97M-V": 99.8, "PBE0-D3(BJ)": 94.0, "r²SCAN-D4": 83.9, "LC-ωPBE-D3(BJ)": 100.9, "CCSD(T)": 109.4, "ωB97M-V in C-PCM": 93.6}, "range_over_the_methods_kJ_per_mol": 25.5, "that_range_as_percent_of_ωB97M-V's_barrier": 26, "by_ωB97M-V_it_runs": "from the separate reactants to saddle 1", "its_parts_by_ωB97M-V_kJ_per_mol": {"energy_in_a_vacuum": -34.5, "the_continuum": 51.5, "zero_point_energy": 11.8, "thermal_enthalpy": -11.8, "minus_T_times_entropy": 82.9}, "the_same_rise_by_the_structures'_B3LYP-D4_kJ_per_mol": 99.3}, "rates": [{"celsius": 25, "barrier_by_ωB97M-V_kJ_per_mol": 99.8, "log10_of_the_rate_per_second_with_1_mol_per_L_of_etchant": {"ωB97M-V": -4.7, "PBE0-D3(BJ)": -3.7, "r²SCAN-D4": -1.9, "LC-ωPBE-D3(BJ)": -4.9, "CCSD(T)": -6.4, "ωB97M-V in C-PCM": -3.6}, "log10_of_the_dilute_rate_constant_from_the_separate_reactants_by_ωB97M-V_L_per_mol_s": -4.7}, {"celsius": 80, "barrier_by_ωB97M-V_kJ_per_mol": 114.2, "log10_of_the_rate_per_second_with_1_mol_per_L_of_etchant": {"ωB97M-V": -4.0, "PBE0-D3(BJ)": -3.2, "r²SCAN-D4": -1.7, "LC-ωPBE-D3(BJ)": -4.2, "CCSD(T)": -5.4, "ωB97M-V in C-PCM": -3.1}}], "other_saddles_or_held_points": {"about": "These are the structures' own B3LYP-D4 energies, with no thermal terms, above the reactants' complex. None is on the paths above.", "list": [{"between": ["the reactants' complex", "an adduct"], "is_a_saddle": true, "energy_kJ_per_mol": 55.4, "changing_bonds_ang": ["Si–F 2.15"]}, {"between": ["the reactants' complex", "an adduct"], "is_a_saddle": true, "energy_kJ_per_mol": 65.1, "changing_bonds_ang": ["Si–O 2.22"]}, {"between": ["the products' complex", "intermediate 1"], "is_a_saddle": true, "energy_kJ_per_mol": 89.2, "changing_bonds_ang": ["Si–O 1.87", "O–H 1.24", "F–H 1.27", "O–H 1.18", "O–H 1.10"]}]}, "starts_in_the_search": 9664, "series": ["Si–OH, with OH or OSiH₃ on the centre, in which what changes is the number of OSiH₃ groups on the centre", "Si–OH, with OH or F on the centre, in which what changes is the number of F groups on the centre", "Si(OH)₃ bound to a precursor's leftover group, in which what changes is the group that leaves", "Si–OH, with OH or CH₃ on the centre, in which what changes is the number of CH₃ groups on the centre", "Si(OH)₃–OH with each etchant"], "structures_ang": {"the separate cluster": ["O -0.570 -1.533 0.011", "Si 0.000 -0.001 0.001", "O -1.111 1.107 -0.460", "O 1.263 -0.134 -1.029", "O 0.416 0.558 1.480", "H -1.345 -1.737 0.555", "H -1.536 1.007 -1.324", "H 1.793 0.654 -1.218", "H 1.091 0.079 1.984"], "the reactants' complex": ["O 1.092 0.012 -2.102", "Si 0.808 -1.460 -1.471", "O 1.496 -2.479 -2.560", "O 1.553 -1.687 -0.027", "O -0.787 -1.810 -1.357", "O -2.029 -0.749 0.771", "F 0.157 2.059 -0.942", "O -2.346 1.715 -0.389", "O 0.405 -0.437 2.089", "O 1.032 2.099 1.480", "H 0.714 0.827 -1.641", "H 1.458 -3.428 -2.373", "H 1.160 -1.273 0.783", "H -1.288 -1.452 -0.570", "H -2.204 0.160 0.421", "H -1.250 -0.642 1.361", "H -2.611 2.433 0.205", "H -1.389 1.897 -0.612", "H 0.672 0.515 1.958", "H 0.636 -0.664 3.002", "H 0.732 2.117 0.523", "H 1.989 2.247 1.451"], "saddle 1": ["O -0.593 -0.327 -1.137", "Si 1.082 -0.461 -1.248", "O 1.873 -1.944 -1.331", "O 1.096 -0.320 -2.981", "O 1.948 0.979 -1.066", "O -1.239 2.161 -0.075", "F -1.716 -0.309 3.078", "O 1.107 -0.712 0.609", "O 0.041 0.957 2.009", "O -2.055 -1.565 0.835", "H -1.043 -0.753 -0.367", "H 2.093 -2.188 -2.242", "H 0.680 0.487 -3.311", "H 2.097 1.239 -0.147", "H -0.750 2.874 -0.514", "H -1.046 1.352 -0.608", "H 0.583 0.161 1.362", "H 1.960 -1.002 0.964", "H -0.729 0.433 2.517", "H -0.418 1.537 1.347", "H -1.985 -1.103 1.720", "H -2.988 -1.496 0.586"], "intermediate 1": ["O -0.195 1.443 1.622", "Si 1.006 0.624 0.496", "O 0.564 -0.847 1.201", "O 2.108 -0.181 -0.605", "O 0.124 1.234 -0.811", "O 2.185 1.589 1.206", "F -2.483 0.914 1.765", "O -1.211 -2.230 -0.533", "O -2.500 0.244 -0.882", "O 0.835 -1.803 -2.469", "H -0.102 2.407 1.658", "H 0.027 -0.764 2.003", "H 2.732 -0.780 -0.172", "H -1.398 1.166 1.691", "H 3.052 1.494 0.787", "H 0.513 1.000 -1.667", "H -0.568 -1.880 0.122", "H -1.783 -1.448 -0.709", "H -1.609 0.647 -0.982", "H -2.707 0.442 0.057", "H 0.060 -2.048 -1.919", "H 1.351 -1.222 -1.861"], "saddle 2": ["O 1.845 1.779 1.031", "Si 1.609 0.279 0.291", "O 0.647 -0.919 1.016", "O 2.214 -0.018 -1.262", "O 0.120 0.945 -0.494", "O -1.088 -0.750 -2.365", "F -3.362 -0.203 0.889", "O 3.021 -0.377 1.105", "O -1.784 1.547 0.897", "O -1.636 -2.028 -0.020", "H 1.229 2.462 0.728", "H 1.159 -1.502 1.595", "H -0.805 -1.676 0.383", "H -2.184 2.349 0.526", "H -1.330 -1.322 -1.590", "H -2.337 -1.425 0.327", "H 3.767 0.237 1.143", "H -0.230 0.387 -1.224", "H -0.903 1.268 0.247", "H -2.566 0.716 0.888", "H 3.067 -0.474 -1.233", "H -0.453 -1.274 -2.876"], "intermediate 2": ["O 1.486 2.240 -0.683", "Si 1.631 0.568 -0.610", "O 1.668 -0.329 -2.026", "O 1.308 -0.160 0.842", "O -0.296 0.644 -1.033", "O -2.072 -2.280 1.229", "F -0.943 -0.192 2.185", "O 3.352 0.509 -0.435", "O -1.816 1.790 0.840", "O -1.466 -1.726 -1.345", "H 2.334 2.684 -0.543", "H 2.557 -0.661 -2.217", "H -1.727 -1.992 -0.423", "H -1.522 1.062 1.467", "H -1.628 -1.484 1.653", "H -2.297 -1.663 -1.839", "H 3.661 0.679 0.465", "H -0.740 -0.244 -1.166", "H -0.863 1.154 -0.386", "H -1.441 2.609 1.197", "H 0.408 -0.158 1.260", "H -1.594 -3.052 1.567"], "saddle 3": ["O -1.546 0.473 -1.565", "Si -1.282 -0.904 -0.650", "O -2.323 -1.172 0.617", "O -1.939 -2.072 -1.691", "O -0.664 0.673 0.780", "O 1.893 1.683 0.190", "F 2.239 -0.739 0.929", "O 0.543 -0.628 2.881", "O 0.686 2.031 -2.301", "O 0.256 -1.455 -0.583", "H -2.007 0.277 -2.395", "H -2.884 -1.950 0.480", "H -1.365 -2.352 -2.418", "H -0.379 0.257 1.631", "H 2.147 0.763 0.504", "H 0.131 1.182 0.499", "H 1.289 -0.701 2.220", "H 0.877 -0.056 3.587", "H -0.118 1.510 -2.089", "H 1.204 1.983 -1.470", "H 2.266 2.308 0.829", "H 0.974 -1.109 0.015"], "the products' complex": ["O 1.883 -0.029 1.346", "Si 2.141 0.221 -0.240", "O 1.508 1.632 -0.777", "O 3.778 0.309 -0.347", "O -1.137 1.582 -1.216", "O -1.766 -2.070 0.853", "F -0.485 -0.289 2.201", "O 1.633 -1.031 -1.169", "O -1.868 1.756 1.431", "O -1.046 -1.178 -1.572", "H 0.937 -0.134 1.684", "H 0.529 1.660 -0.969", "H -1.433 -1.702 -2.290", "H -1.325 0.992 1.778", "H -1.256 -1.415 1.416", "H -1.372 -1.581 -0.720", "H 0.667 -1.114 -1.373", "H -1.232 0.624 -1.416", "H -1.462 1.678 -0.286", "H -1.477 2.548 1.829", "H 4.164 0.474 -1.220", "H -1.381 -2.936 1.055"]}, "run_times": ["search by a learned potential (OrbMol-v2) plus a model of solvation, 2 runs (13 to 22 atoms): 417 to 1,508 s each on 16 vCPUs (AMD EPYC).", "convergence of saddles, with the descents to their ends, by B3LYP-D4 in C-PCM water, in PySCF, 8 runs (22 atoms): 55 to 463 s each on 8 vCPUs (AMD EPYC, Intel Xeon).", "relaxation of the lowest candidates by B3LYP-D4 in C-PCM water, in PySCF, 5 runs (22 atoms): 49 to 317 s each on 8 vCPUs (AMD EPYC, Intel Xeon).", "vibrations by B3LYP-D4 in C-PCM water, in PySCF, 7 runs (22 atoms): 380 to 520 s each on 16 vCPUs (AMD EPYC, Intel Xeon).", "search by a learned potential (OrbMol-v2) plus a model of solvation, 2 runs (3 to 9 atoms): 10 to 208 s each on 4 vCPUs (AMD EPYC).", "relaxation of the lowest candidates by B3LYP-D4 in C-PCM water, in PySCF, 3 runs (3 to 13 atoms): 17 to 125 s each on 4 vCPUs (AMD EPYC).", "vibrations by B3LYP-D4 in C-PCM water, in PySCF, 3 runs (3 to 13 atoms): 7 to 176 s each on 4 vCPUs (AMD EPYC).", "def2-TZVPD single points in PySCF, in four functionals in SMD water, and in ωB97M-V also in C-PCM and a vacuum, 10 runs (3 to 22 atoms): 18 to 632 s each on 4 vCPUs (AMD EPYC, Intel Xeon)."]}